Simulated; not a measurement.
{"material": "Fm-3m PbTe(110) on F-43m GaP(110)", "family": "junctions of semiconductors and insulators", "design": {"substrate": "GaP", "film": "PbTe", "fit": 1}, "method": "One abrupt interface between two stoichiometric slabs in vacuum, at 0 K, with the film strained to the substrate. Indices are on the axes of each space group's standard setting. Each crystal was relaxed beforehand in r²SCAN+rVV10 in VASP. The learned potential PET-MAD ranked its faces and endings, and with D3 chose the arrangement, and but for magnetic metals and some other magnets set the film's thinning and inner displacements and each slab's far face, which DFT holds as they are. r²SCAN+rVV10 in our DFT code (PAW, 480 eV, dipole correction) relaxed up to 6 Å on each side of the interface, and the same atoms of each slab alone, for up to three pairs of endings. The values are those of the pair with the highest work of separation less the cost of its two cuts, which is the potential's less what the bare slabs gain in DFT. Band edges are those of the unstrained bulk crystals in HSE06, plus any spin–orbit shift, lined up by the atoms' potentials in each slab's middle, and followed to the interface along any field there. The spin–orbit shifts of PbTe are HSE06's own, on that build. They're how far the whole zone's edges move, against the mean potential, when the coupling is turned on. The spin–orbit shifts of GaP are from r²SCAN in VASP.", "check_against_measurements": {"summary": "The valence offsets were compared with published measurements on 103 pairs, whatever face was measured, and the conduction offsets on 40, many of them derived from measured gaps. They were 0.91 and 0.93 eV off (root mean square). Half of the valence offsets were within 0.38 eV, but 19 missed by over 1 eV, and the worst by 3.9 eV. Sorted afterwards, those with a face that is said to be made neutral by a partly filled plane, or with a warning of a field, did no better than predicting no change, and those with a gap of over 6 eV were about 1.2 eV off. The work and the dipole are unchecked. About a fifth of the library was added after this comparison: most of its magnets, ordered alloys and semimetals, every crystal of over 24 atoms, and those with Pr, Nd or a noble gas.", "properties": {"valence offset": {"bar": "missed, with a mean error in a change of 0.92 eV, against a bar of 0.35 and 1.76 for predicting no change", "least_change_taken_as_resolved": "0.95 eV"}, "conduction offset": {"bar": "missed, with a mean error in a change of 0.70 eV, against a bar of 0.35 and 1.42 for predicting no change", "least_change_taken_as_resolved": "0.95 eV"}}}, "known_limit": "Our DFT code often warns that a k-mesh, which is shifted off Γ, lacks the crystal's symmetry. For 107 bulk crystals with that warning, the HSE06 gaps were within 0.1 eV of VASP's. Its effect on the slabs is untested.", "warnings": ["Nothing tests how far the two crystals would react in time, or whether this interface could be grown. Other faces, endings or oxygen contents can give very different values."], "caution": "Some of these results are doubtful; see the notes after them.", "substrate": {"formula": "GaP", "space_group": "F-43m", "lattice_lengths_A": [5.434, 5.434, 5.434], "face": "(110)", "cells_in_the_ending": 1, "outer_planes_before_relaxing": "GaP, GaP at 1.9 Å", "on_the_relaxed_bare_face": "each element's outermost atom lies at a depth of 0.0 Å for P and 0.6 Å for Ga", "hse06_gap_eV": 2.21, "r2scan_rvv10_gap_without_spin_orbit_coupling_eV": 1.79, "spin_orbit_coupling_included": true, "bare_ionisation_energy_eV": 5.75, "bare_electron_affinity_eV": 3.54}, "film": {"formula": "PbTe", "space_group": "Fm-3m", "lattice_lengths_A": [6.508, 6.508, 6.508], "face": "(110)", "cells_in_the_ending": 1, "outer_planes_before_relaxing": "PbTe, PbTe at 2.3 Å", "on_the_relaxed_bare_face": "each element's outermost atom lies at a depth of 0.0 Å for Te and 0.1 Å for Pb", "note": "The lattice lengths are the unstrained crystal's, and the bare levels the strained film's.", "hse06_gap_eV": 0.2, "r2scan_rvv10_gap_without_spin_orbit_coupling_eV": 1.03, "spin_orbit_coupling_included": true, "bare_ionisation_energy_eV": 4.79, "bare_electron_affinity_eV": 4.59}, "fit": "2 cells of PbTe(110) on 3 of GaP(110), with [001] along [1-1-2], in 62.6 Å² and 100 atoms; the film is strained by +2.3% and +2.3% in the plane and −1.8% along its normal", "values": {"valence_offset_eV": 0.11, "conduction_offset_eV": -1.89, "work_of_separation_J_per_m2": 0.55, "shortest_distance_across_A": 2.69, "interface_dipole_eV": -0.85, "alignment": "between types I and II, as the two valence edges are nearly level"}, "standard_errors": {}, "definitions": {"valence_offset_eV": "The film's valence edge less the substrate's.", "conduction_offset_eV": "The film's conduction edge less the substrate's.", "work_of_separation_J_per_m2": "The energy to part the interface into two relaxed slabs, with the film still strained.", "shortest_distance_across_A": "The shortest distance between an atom of the substrate and one of the film.", "interface_dipole_eV": "How far joining raises the film's levels against the substrate's, from where a common vacuum level puts them."}, "search": ["the learned potential PET-MAD, with D3's dispersion, relaxed 32 placings, and has a work of separation of 0.54 J/m² for this one", "GaP ends, before relaxing and in one cell of its face, in GaP, GaP at 1.9 Å", "PbTe ends, before relaxing and in one cell of its face, in PbTe, PbTe at 2.3 Å"], "other_endings": [], "bonding": "shortest distance across 2.69 Å (Te–Ga, the film's atom first); contacts within 1.17 times their covalent radii and 0.7 Å of both atoms' shortest: Te–Ga 3.2 per nm² at 2.69–2.71 Å, Pb–P 3.2 per nm² at 2.82–2.89 Å", "structure": {"cell_A": [[3.843, 5.434, 0.0], [-7.685, 5.434, 0.0], [0.0, 0.0, 53.76]], "symbols": "Ga P Ga P Ga P Ga P Ga P Ga P Ga P Ga P Ga P Ga P Ga P Ga P Ga P Ga P Ga P Ga P Ga P Ga P Ga P Ga P Ga P Ga P Ga P Ga P Ga P Ga P Ga P Ga P Ga P Ga P Pb Te Pb Te Pb Te Pb Te Pb Te Pb Te Pb Te Pb Te Pb Te Pb Te Pb Te Pb Te Pb Te Pb Te Pb Te Pb Te Pb Te Pb Te Pb Te Pb Te", "substrate_atoms": 60, "positions_from_the_learned_potential_A": [[-1.93, 7.77, 7.27], [-3.85, 6.64, 6.67], [-3.84, 5.44, 8.72], [-5.77, 4.08, 8.8], [-1.92, 8.14, 10.73], [-3.84, 6.77, 10.7], [-3.84, 5.43, 12.63], [-1.92, 9.51, 12.63], [-1.92, 8.15, 14.55], [-3.84, 6.79, 14.55], [-3.84, 5.43, 16.47], [-1.92, 9.51, 16.47], [-1.92, 8.15, 18.4], [-3.84, 6.79, 18.4], [-3.85, 5.43, 20.29], [-1.93, 9.51, 20.3], [-1.9, 8.16, 22.23], [-3.86, 6.83, 22.21], [-3.91, 5.08, 23.7], [-1.91, 9.3, 24.26], [-5.77, 7.77, 7.27], [-0.01, 1.2, 6.67], [-0.0, 0.0, 8.72], [1.92, 4.08, 8.8], [-5.76, 8.14, 10.73], [-0.0, 1.34, 10.7], [0.0, 0.0, 12.63], [1.92, 4.08, 12.63], [1.92, 2.72, 14.55], [0.0, 1.36, 14.55], [0.0, 0.0, 16.47], [1.92, 4.08, 16.47], [1.92, 2.72, 18.4], [0.0, 1.36, 18.4], [3.84, 5.44, 20.32], [1.92, 4.07, 20.32], [1.88, 2.73, 22.26], [0.0, 1.34, 22.28], [-3.79, 10.66, 24.05], [1.87, 4.04, 24.21], [-1.93, 2.34, 7.27], [-0.01, 6.64, 6.67], [-0.0, 5.44, 8.72], [-1.92, 4.08, 8.8], [-1.92, 2.7, 10.73], [-0.0, 6.77, 10.7], [0.0, 5.43, 12.63], [-1.92, 4.08, 12.63], [-1.92, 2.72, 14.55], [0.0, 6.79, 14.55], [0.0, 5.43, 16.47], [-1.92, 4.08, 16.47], [-1.92, 2.72, 18.4], [-0.0, 6.79, 18.4], [0.01, 5.42, 20.3], [-1.92, 4.07, 20.33], [-1.9, 2.69, 22.26], [0.01, 6.81, 22.18], [-0.02, 5.44, 24.06], [-1.91, 4.05, 24.21], [2.19, 6.5, 46.92], [0.26, 3.76, 47.09], [-5.5, 7.84, 45.04], [-3.58, 10.56, 44.93], [2.19, 6.48, 42.5], [0.26, 3.77, 42.5], [-5.5, 7.84, 40.24], [-3.58, 10.56, 40.24], [2.19, 6.48, 37.98], [0.26, 3.77, 37.98], [-5.5, 7.84, 35.72], [-3.58, 10.56, 35.72], [2.19, 6.48, 33.46], [0.26, 3.77, 33.46], [-5.5, 7.84, 31.2], [-3.58, 10.56, 31.2], [1.84, 6.55, 28.6], [0.54, 3.81, 28.92], [-5.23, 8.24, 26.65], [0.36, 0.55, 26.64], [-1.65, 9.22, 46.92], [-3.58, 6.48, 47.09], [-1.66, 5.12, 45.04], [0.26, 7.84, 44.93], [-1.66, 9.2, 42.5], [-3.58, 6.48, 42.5], [-1.66, 5.13, 40.24], [0.26, 7.84, 40.24], [-1.66, 9.2, 37.98], [-3.58, 6.48, 37.98], [-1.66, 5.13, 35.72], [0.26, 7.84, 35.72], [-1.66, 9.2, 33.46], [-3.58, 6.48, 33.46], [-1.66, 5.13, 31.2], [0.26, 7.84, 31.2], [-5.64, 4.03, 28.91], [-3.61, 6.36, 29.05], [-1.92, 4.47, 27.04], [-0.3, 6.89, 26.34]], "relaxed_positions_A": [[-1.93, 7.77, 7.27], [-3.85, 6.64, 6.67], [-3.84, 5.44, 8.72], [-5.77, 4.08, 8.8], [-1.92, 8.14, 10.73], [-3.84, 6.77, 10.7], [-3.84, 5.43, 12.63], [-1.92, 9.51, 12.63], [-1.92, 8.15, 14.55], [-3.84, 6.79, 14.55], [-3.84, 5.43, 16.47], [-1.92, 9.51, 16.47], [-1.92, 8.15, 18.4], [-3.84, 6.79, 18.4], [-3.85, 5.43, 20.3], [-1.93, 9.51, 20.31], [-1.89, 8.16, 22.24], [-3.86, 6.83, 22.22], [-3.91, 5.08, 23.72], [-1.92, 9.31, 24.27], [-5.77, 7.77, 7.27], [-0.01, 1.2, 6.67], [-0.0, 0.0, 8.72], [1.92, 4.08, 8.8], [-5.76, 8.14, 10.73], [-0.0, 1.34, 10.7], [0.0, 0.0, 12.63], [1.92, 4.08, 12.63], [1.92, 2.72, 14.55], [0.0, 1.36, 14.55], [0.0, 0.0, 16.47], [1.92, 4.08, 16.47], [1.92, 2.72, 18.4], [0.0, 1.36, 18.4], [3.84, 5.44, 20.33], [1.92, 4.06, 20.32], [1.88, 2.73, 22.28], [-0.0, 1.34, 22.28], [-3.8, 10.67, 24.06], [1.87, 4.05, 24.21], [-1.93, 2.34, 7.27], [-0.01, 6.64, 6.67], [-0.0, 5.44, 8.72], [-1.92, 4.08, 8.8], [-1.92, 2.7, 10.73], [-0.0, 6.77, 10.7], [0.0, 5.43, 12.63], [-1.92, 4.08, 12.63], [-1.92, 2.72, 14.55], [0.0, 6.79, 14.55], [0.0, 5.43, 16.47], [-1.92, 4.08, 16.47], [-1.92, 2.72, 18.4], [0.0, 6.79, 18.4], [0.01, 5.42, 20.3], [-1.92, 4.07, 20.33], [-1.91, 2.7, 22.27], [0.02, 6.8, 22.19], [-0.02, 5.44, 24.08], [-1.91, 4.04, 24.23], [2.22, 6.51, 46.91], [0.29, 3.78, 47.08], [-5.48, 7.85, 45.03], [-3.56, 10.57, 44.92], [2.21, 6.5, 42.48], [0.29, 3.78, 42.48], [-5.48, 7.85, 40.22], [-3.55, 10.57, 40.22], [2.21, 6.5, 37.96], [0.29, 3.78, 37.96], [-5.48, 7.85, 35.7], [-3.55, 10.57, 35.7], [2.21, 6.5, 33.44], [0.29, 3.78, 33.44], [-5.48, 7.85, 31.18], [-3.55, 10.57, 31.18], [1.83, 6.55, 28.62], [0.58, 3.8, 28.92], [-5.22, 8.22, 26.66], [0.34, 0.55, 26.65], [-1.63, 9.23, 46.91], [-3.56, 6.49, 47.08], [-1.63, 5.14, 45.03], [0.29, 7.85, 44.92], [-1.63, 9.21, 42.48], [-3.55, 6.5, 42.48], [-1.63, 5.14, 40.22], [0.29, 7.85, 40.22], [-1.63, 9.21, 37.96], [-3.55, 6.5, 37.96], [-1.63, 5.14, 35.7], [0.29, 7.85, 35.7], [-1.63, 9.21, 33.44], [-3.55, 6.5, 33.44], [-1.63, 5.14, 31.18], [0.29, 7.85, 31.18], [-5.62, 4.04, 28.92], [-3.59, 6.37, 29.01], [-1.93, 4.41, 27.09], [-0.32, 6.85, 26.36]], "largest_force_eV_per_A": 0.037}, "notes_on_the_results": {"warnings": ["Spin–orbit coupling may close or invert PbTe's gap, so its edges may be out by a few tenths of an eV.", "The joined cell has rearranged, moving an atom of Te in PbTe by 1.2 Å, and another search could end elsewhere.", "The comparison with measurements had no search of the whole zone, and took every spin–orbit shift from r²SCAN, so it doesn't test how the edges of PbTe are found here."]}, "run_times": ["structure search with the learned potential PET-MAD and D3 (100 atoms): 178 s on 16 vCPUs (Intel Xeon).", "r²SCAN+rVV10 potentials and edges of a bulk crystal in our DFT code, 2 runs (2 atoms): 3 to 8 s each on 16 vCPUs (AMD EPYC, Intel Xeon).", "HSE06 band edges of a bulk crystal in our DFT code, 2 runs (2 atoms): 7 to 8 s each on 16 vCPUs (AMD EPYC, Intel Xeon).", "r²SCAN+rVV10 relaxation of a slab in our DFT code, 3 runs (40 to 100 atoms): 24 to 284 s each on 16 vCPUs (AMD EPYC, Intel Xeon).", "r²SCAN+rVV10 single point of a slab in our DFT code, 3 runs (40 to 100 atoms): 16 to 150 s each on 16 vCPUs (AMD EPYC, Intel Xeon).", "HSE06 band edges of GaP, at listed points and over the zone, in our DFT code (2 atoms): 10 s on 16 vCPUs (AMD EPYC).", "HSE06 band edges of PbTe, at listed points and over the zone, in our DFT code (2 atoms): 8 s on 16 vCPUs (AMD EPYC).", "HSE06 band edges of PbTe over the zone, without and with spin–orbit coupling, each started from r²SCAN, in our DFT code (2 atoms): 23 s on 16 vCPUs (Intel Xeon)."]}